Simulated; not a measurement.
{"material": "Fd-3m Bi₂Sn₂O₇(110) on P-4m2 AlInAs₂(100) [zincblende (110)]", "family": "junctions of semiconductors and insulators", "design": {"substrate": "AlInAs2", "film": "Bi2Sn2O7", "fit": 1}, "method": "One abrupt interface between two stoichiometric slabs in vacuum, at 0 K, with the film strained to the substrate. The bulk runs that line the slabs up are on that build too, but HSE06's edges are from an earlier one, and keep the places that they have there against the middle of r²SCAN+rVV10's gap. Indices are on the axes of each space group's standard setting. Each crystal was relaxed beforehand in r²SCAN+rVV10 in VASP. The learned potential PET-MAD ranked its faces and endings, and with D3 chose the arrangement, and but for magnetic metals and some other magnets set the film's thinning and inner displacements and each slab's far face, which DFT at first holds as they are. On earlier builds of our DFT code (PAW, 480 eV, dipole correction), r²SCAN+rVV10 first relaxed up to 6 Å on each side of the interface, and the same atoms of each slab alone, for up to three pairs of endings. The reported pair is the one that then had the highest work of separation less the cost of its two cuts, which is the potential's less what the bare slabs gain in DFT. Our DFT code's own optimiser moved every atom of the film, in the joined cell and alone, and the substrate's outer layers in the joined cell. The bare substrate stayed as it was. Band edges are those of the unstrained bulk crystals in HSE06, plus any spin–orbit shift, lined up by the atoms' potentials in each slab's middle, and followed to the interface along any field there. The spin–orbit shifts of Bi₂Sn₂O₇ are HSE06's own, on that build. They're how far the whole zone's edges move, against the mean potential, when the coupling is turned on. The spin–orbit shifts of AlInAs₂ are from r²SCAN in VASP.", "check_against_measurements": {"summary": "The valence offsets were compared with published measurements on 103 pairs, whatever face was measured, and the conduction offsets on 40, many of them derived from measured gaps. They were 0.91 and 0.93 eV off (root mean square). Half of the valence offsets were within 0.38 eV, but 19 missed by over 1 eV, and the worst by 3.9 eV. Sorted afterwards, those with a face that is said to be made neutral by a partly filled plane, or with a warning of a field, did no better than predicting no change, and those with a gap of over 6 eV were about 1.2 eV off. The work and the dipole are unchecked. About a fifth of the library was added after this comparison: most of its magnets, ordered alloys and semimetals, every crystal of over 24 atoms, and those with Pr, Nd or a noble gas.", "properties": {"valence offset": {"bar": "missed, with a mean error in a change of 0.92 eV, against a bar of 0.35 and 1.76 for predicting no change", "least_change_taken_as_resolved": "0.95 eV"}, "conduction offset": {"bar": "missed, with a mean error in a change of 0.70 eV, against a bar of 0.35 and 1.42 for predicting no change", "least_change_taken_as_resolved": "0.95 eV"}}}, "known_limit": "Our DFT code often warns that a k-mesh, which is shifted off Γ, lacks the crystal's symmetry. For 107 bulk crystals with that warning, the HSE06 gaps were within 0.1 eV of VASP's. Its effect on the slabs is untested.", "warnings": ["Under this face, AlInAs₂'s ordered cell has planes with unlike shares of In and Al, where a random alloy's are alike. So its bare levels and the values belong to this ordering and ending, and needn't be the alloy's.", "AlInAs₂ is a small ordered cell, which stands for a crystal whose mixed atoms are usually disordered. Its gap and band edges may differ from a random one's by a few tenths of an eV.", "Nothing tests how far the two crystals would react in time, or whether this interface could be grown. Other faces, endings or oxygen contents can give very different values."], "caution": "Some of these results are doubtful; see the notes after them.", "substrate": {"formula": "AlInAs2", "space_group": "P-4m2", "lattice_lengths_A": [4.14, 4.14, 5.898], "face": "(100)", "cells_in_the_ending": 1, "outer_planes_before_relaxing": "AlAs, InAs at 2.1 Å", "on_the_relaxed_bare_face": "each element's outermost atom lies at a depth of 0.0 Å for As, 0.8 Å for Al and 2.2 Å for In", "hse06_gap_eV": 1.4, "r2scan_rvv10_gap_without_spin_orbit_coupling_eV": 1.22, "spin_orbit_coupling_included": true, "bare_ionisation_energy_eV": 5.44, "bare_electron_affinity_eV": 4.04}, "film": {"formula": "Bi2Sn2O7", "space_group": "Fd-3m", "lattice_lengths_A": [10.61, 10.61, 10.61], "face": "(110)", "cells_in_the_ending": 1, "outer_planes_before_relaxing": "O₂, BiSn at 0.3 Å, O₂ at 0.7 Å, Bi₂Sn₂O₆ at 2.2 Å (the cut goes through a plane of O₄, and leaves it partly filled, with O₂)", "on_the_relaxed_bare_face": "each element's outermost atom lies at a depth of 0.0 Å for O, 0.3 Å for Bi and 0.6 Å for Sn", "note": "The lattice lengths are the unstrained crystal's, and the bare levels the strained film's.", "hse06_gap_eV": 3.37, "r2scan_rvv10_gap_without_spin_orbit_coupling_eV": 3.09, "spin_orbit_coupling_included": true, "bare_ionisation_energy_eV": 7.05, "bare_electron_affinity_eV": 3.68}, "fit": "1 cell of Bi₂Sn₂O₇(110) on 3 of AlInAs₂(100), with [1-10] along [011], in 73.3 Å² and 182 atoms; the film is strained by −3.7% and −4.4% in the plane, and started at +5.1% along its normal", "values": {"valence_offset_eV": -1.93, "conduction_offset_eV": 0.04, "work_of_separation_J_per_m2": 0.86, "shortest_distance_across_A": 1.74, "interface_dipole_eV": -0.32, "alignment": "between types I and II, as the two conduction edges are nearly level"}, "standard_errors": {}, "definitions": {"valence_offset_eV": "The film's valence edge less the substrate's.", "conduction_offset_eV": "The film's conduction edge less the substrate's.", "work_of_separation_J_per_m2": "The energy to part the interface into two relaxed slabs, with the film still strained.", "shortest_distance_across_A": "The shortest distance between an atom of the substrate and one of the film.", "interface_dipole_eV": "How far joining raises the film's levels against the substrate's, from where a common vacuum level puts them."}, "search": ["the learned potential PET-MAD, with D3's dispersion, relaxed 32 placings of 2 pairs of endings, and has a work of separation of 1.00 J/m² for this one", "AlInAs₂ ends, before relaxing and in one cell of its face, in AlAs, InAs at 2.1 Å", "Bi₂Sn₂O₇ ends, before relaxing and in one cell of its face, in O₂, BiSn at 0.3 Å, O₂ at 0.7 Å, Bi₂Sn₂O₆ at 2.2 Å (the cut goes through a plane of O₄, and leaves it partly filled, with O₂)", "AlInAs₂'s indices are on its ordered cell's axes, and its (100) is the (110) face of its parent zincblende"], "other_endings": ["ranked 0.54 J/m² behind, while the films were nearly rigid, was the pair with AlInAs₂ ending in InAs, AlAs at 2.1 Å", "only the first pair of endings had its film freed, so the others' values aren't given"], "bonding": "shortest distance across 1.74 Å (O–Al, the film's atom first); contacts within 1.17 times their covalent radii and 0.7 Å of both atoms' shortest: O–Al 2.7 per nm² at 1.74–1.76 Å, O–As 1.4 per nm² at 1.89 Å, Bi–As 1.4 per nm² at 3.03 Å", "structure": {"cell_A": [[4.14, 5.898, 0.0], [-8.28, 5.898, 0.0], [0.0, 0.0, 60.48]], "symbols": "In As Al As In As Al As In As Al As In As Al As In As Al As In As Al As In As Al As In As Al As In As Al As In As Al As In As Al As In As Al As In As Al As In As Al As In As Al As In As Al As In As Al As In As Al As O O Bi Sn O O Bi Bi Sn Sn O O O O O O O O O O Bi Bi Sn Sn O O O O Bi Bi Sn Sn O O O O O O O O O O Bi Bi Sn Sn O O O O Bi Bi Sn Sn O O O O O O O O O O Bi Bi Sn Sn O O O O Bi Bi Sn Sn O O O O O O O O O O Bi Bi Sn Sn O O O O Bi Bi Sn Sn O O O O O O O O Bi Sn O O", "substrate_atoms": 72, "positions_from_the_learned_potential_A": [[-4.14, 5.46, 8.49], [-2.07, 9.97, 7.83], [-2.07, 8.85, 10.01], [-4.14, 7.5, 10.08], [-4.14, 5.88, 12.17], [-2.07, 10.16, 12.14], [-2.07, 8.85, 14.22], [-4.14, 7.5, 14.22], [-4.14, 5.9, 16.29], [-2.07, 10.2, 16.29], [-2.07, 8.85, 18.36], [-4.14, 7.5, 18.36], [-4.14, 5.9, 20.43], [-2.07, 10.2, 20.43], [-2.07, 8.85, 22.5], [-4.14, 7.5, 22.5], [-4.14, 5.9, 24.57], [-2.07, 10.2, 24.57], [-2.07, 8.82, 26.59], [-4.14, 7.48, 26.68], [-4.12, 5.98, 28.85], [-2.01, 10.2, 28.63], [-2.18, 8.46, 30.29], [-4.16, 7.36, 31.11], [-4.14, 11.36, 8.49], [2.07, 4.08, 7.83], [-6.21, 8.85, 10.01], [0.0, 1.6, 10.08], [-4.14, 11.78, 12.17], [2.07, 4.27, 12.14], [2.07, 2.95, 14.22], [0.0, 1.6, 14.22], [0.0, 0.0, 16.29], [2.07, 4.3, 16.29], [2.07, 2.95, 18.36], [0.0, 1.6, 18.36], [0.0, 0.0, 20.43], [2.07, 4.3, 20.43], [2.07, 2.95, 22.5], [0.0, 1.6, 22.5], [0.0, 0.0, 24.57], [2.07, 4.3, 24.57], [-6.21, 8.82, 26.6], [-0.02, 1.61, 26.67], [-4.14, 11.64, 28.62], [2.02, 4.3, 28.62], [-6.1, 8.75, 30.56], [-0.0, 1.64, 30.51], [-0.0, 5.46, 8.49], [-2.07, 4.08, 7.83], [-2.07, 2.95, 10.01], [0.0, 7.5, 10.08], [0.0, 5.88, 12.17], [-2.07, 4.27, 12.14], [-2.07, 2.95, 14.22], [0.0, 7.5, 14.22], [-0.0, 5.9, 16.29], [-2.07, 4.3, 16.29], [-2.07, 2.95, 18.36], [0.0, 7.5, 18.36], [-0.0, 5.9, 20.43], [-2.07, 4.3, 20.43], [-2.07, 2.95, 22.5], [0.0, 7.5, 22.5], [-0.0, 5.9, 24.57], [-2.07, 4.3, 24.57], [-2.09, 2.97, 26.66], [0.01, 7.5, 26.62], [-0.01, 5.95, 28.73], [-2.08, 4.35, 28.72], [-2.2, 2.92, 30.71], [-0.09, 7.46, 30.85], [2.26, 4.15, 52.32], [0.77, 1.52, 52.65], [2.0, 6.4, 52.3], [0.42, 3.39, 52.01], [-1.57, 3.01, 51.86], [-0.0, 5.38, 51.84], [-6.98, 6.49, 50.83], [-4.67, 9.33, 50.21], [-2.74, 3.4, 50.27], [-0.85, 6.26, 50.22], [3.12, 6.24, 50.57], [-4.95, 7.28, 50.38], [-2.63, 5.38, 50.34], [0.43, 7.67, 50.86], [0.86, 2.69, 50.16], [-2.52, 9.38, 50.28], [-1.68, 2.79, 48.64], [-4.02, 3.76, 48.67], [-1.53, 7.21, 48.56], [0.06, 5.23, 48.74], [-4.12, 6.32, 48.33], [2.58, 6.11, 48.21], [0.28, 3.26, 48.27], [-1.84, 9.2, 48.36], [2.14, 3.78, 47.86], [-3.74, 8.7, 47.92], [-6.11, 5.23, 47.86], [0.38, 1.32, 47.81], [-0.78, 6.24, 46.62], [-2.84, 3.28, 46.63], [-4.92, 9.18, 46.31], [-6.99, 6.23, 46.3], [-2.93, 5.55, 46.57], [1.37, 6.91, 46.57], [3.68, 5.25, 46.36], [-5.25, 7.21, 46.37], [-1.19, 8.69, 46.34], [-0.37, 3.73, 46.34], [-3.73, 8.74, 44.68], [2.17, 3.71, 44.68], [0.5, 1.32, 44.67], [-6.2, 5.24, 44.68], [2.16, 6.36, 44.31], [-3.72, 6.1, 44.32], [-1.78, 9.15, 44.38], [0.22, 3.3, 44.38], [-4.05, 3.78, 43.95], [-1.65, 2.75, 43.94], [0.1, 5.25, 43.94], [-1.65, 7.2, 43.95], [-6.99, 6.24, 42.68], [-4.91, 9.18, 42.69], [-2.85, 3.28, 42.37], [-0.78, 6.23, 42.36], [3.28, 5.55, 42.62], [-4.83, 6.91, 42.63], [-2.53, 5.25, 42.42], [0.96, 7.21, 42.43], [0.88, 2.79, 42.4], [-2.44, 9.63, 42.4], [-1.66, 2.84, 40.74], [-4.04, 3.71, 40.74], [-1.57, 7.21, 40.73], [0.01, 5.24, 40.73], [-4.05, 6.36, 40.36], [2.49, 6.1, 40.37], [0.29, 3.26, 40.44], [-1.85, 9.2, 40.44], [2.16, 3.78, 40.01], [-3.72, 8.65, 40.0], [-6.11, 5.25, 40.0], [0.42, 1.31, 40.01], [-0.81, 6.26, 38.77], [-2.85, 3.27, 38.81], [-4.87, 9.16, 38.44], [-6.97, 6.26, 38.46], [-2.92, 5.48, 38.69], [1.44, 6.8, 38.55], [-4.54, 11.14, 38.42], [-5.2, 7.2, 38.41], [-1.27, 8.71, 38.42], [-0.55, 3.66, 38.38], [-3.83, 8.76, 36.65], [2.03, 3.93, 37.12], [0.41, 1.33, 36.87], [-6.15, 5.27, 36.84], [2.28, 6.01, 36.6], [-3.82, 6.17, 36.44], [-1.8, 9.18, 36.47], [0.26, 3.28, 36.5], [-3.94, 3.67, 36.07], [-1.13, 2.88, 35.01], [0.11, 5.29, 36.15], [-1.73, 7.24, 36.05], [-6.96, 6.04, 34.81], [-4.65, 8.94, 34.25], [-2.94, 3.42, 34.33], [-0.84, 6.18, 34.65], [2.94, 5.22, 34.44], [-4.97, 6.78, 34.74], [-2.66, 5.39, 34.38], [0.63, 7.43, 34.08], [1.39, 2.81, 34.73], [-2.35, 9.78, 34.56], [-1.91, 3.25, 32.46], [0.01, 5.07, 33.24], [1.92, 5.92, 32.63], [0.1, 3.07, 33.21], [1.83, 3.68, 32.09], [0.19, 1.23, 32.39]], "relaxed_positions_A": [[-4.14, 5.46, 8.49], [-2.07, 9.97, 7.83], [-2.07, 8.85, 10.01], [-4.14, 7.5, 10.08], [-4.14, 5.88, 12.17], [-2.07, 10.16, 12.14], [-2.07, 8.85, 14.22], [-4.14, 7.5, 14.22], [-4.14, 5.9, 16.29], [-2.07, 10.2, 16.29], [-2.07, 8.85, 18.36], [-4.14, 7.5, 18.36], [-4.14, 5.9, 20.43], [-2.07, 10.2, 20.43], [-2.07, 8.85, 22.5], [-4.14, 7.5, 22.5], [-4.14, 5.9, 24.57], [-2.07, 10.2, 24.57], [-2.04, 8.82, 26.6], [-4.13, 7.48, 26.68], [-4.11, 6.01, 28.88], [-1.97, 10.2, 28.64], [-2.15, 8.48, 30.34], [-4.12, 7.38, 31.15], [-4.14, 11.36, 8.49], [2.07, 4.08, 7.83], [-6.21, 8.85, 10.01], [0.0, 1.6, 10.08], [-4.14, 11.78, 12.17], [2.07, 4.27, 12.14], [2.07, 2.95, 14.22], [0.0, 1.6, 14.22], [0.0, 0.0, 16.29], [2.07, 4.3, 16.29], [2.07, 2.95, 18.36], [0.0, 1.6, 18.36], [0.0, 0.0, 20.43], [2.07, 4.3, 20.43], [2.07, 2.95, 22.5], [0.0, 1.6, 22.5], [0.0, 0.0, 24.57], [2.07, 4.3, 24.57], [-6.21, 8.82, 26.61], [-0.01, 1.58, 26.7], [-4.12, 11.61, 28.66], [2.03, 4.27, 28.65], [-6.09, 8.81, 30.68], [0.07, 1.62, 30.56], [-0.0, 5.46, 8.49], [-2.07, 4.08, 7.83], [-2.07, 2.95, 10.01], [0.0, 7.5, 10.08], [0.0, 5.88, 12.17], [-2.07, 4.27, 12.14], [-2.07, 2.95, 14.22], [-0.0, 7.5, 14.22], [-0.0, 5.9, 16.29], [-2.07, 4.3, 16.29], [-2.07, 2.95, 18.36], [-0.0, 7.5, 18.36], [-0.0, 5.9, 20.43], [-2.07, 4.3, 20.43], [-2.07, 2.95, 22.5], [-0.0, 7.5, 22.5], [-0.0, 5.9, 24.57], [-2.07, 4.3, 24.57], [-2.07, 2.96, 26.64], [0.02, 7.48, 26.63], [0.02, 5.95, 28.76], [-2.06, 4.38, 28.65], [-2.12, 2.93, 30.6], [-0.03, 7.5, 30.86], [2.08, 4.3, 52.29], [0.46, 1.71, 52.67], [1.81, 6.64, 52.34], [0.2, 3.58, 52.02], [-1.79, 3.21, 51.88], [-0.19, 5.56, 51.91], [-7.24, 6.65, 50.87], [-5.06, 9.54, 50.29], [-2.97, 3.61, 50.31], [-1.0, 6.46, 50.28], [2.85, 6.44, 50.59], [-5.21, 7.48, 50.64], [-2.78, 5.61, 50.41], [0.24, 7.86, 50.97], [0.58, 2.86, 50.14], [-2.92, 9.68, 50.41], [-1.99, 3.1, 48.62], [-4.44, 4.14, 49.04], [-1.69, 7.5, 48.7], [-0.09, 5.45, 48.82], [-4.34, 6.41, 48.58], [2.37, 6.23, 48.16], [-0.02, 3.48, 48.26], [-2.17, 9.47, 48.52], [1.8, 3.99, 47.7], [-4.02, 8.93, 47.98], [-6.38, 5.5, 47.97], [0.1, 1.58, 47.69], [-1.11, 6.7, 46.69], [-2.9, 3.52, 46.43], [-5.13, 9.31, 46.31], [-7.17, 6.4, 46.31], [-3.1, 5.72, 46.87], [1.18, 7.16, 46.67], [3.53, 5.38, 46.34], [-5.41, 7.34, 46.31], [-1.53, 8.91, 46.46], [-0.72, 3.93, 46.31], [-3.96, 8.91, 44.68], [1.93, 3.91, 44.71], [0.31, 1.48, 44.66], [-6.35, 5.39, 44.73], [1.84, 6.42, 44.31], [-4.03, 6.27, 44.45], [-2.01, 9.31, 44.43], [0.0, 3.45, 44.37], [-4.28, 3.95, 44.02], [-1.91, 2.99, 44.06], [-0.1, 5.35, 43.84], [-1.78, 7.36, 44.08], [-7.28, 6.56, 42.67], [-5.0, 9.35, 42.68], [-3.08, 3.46, 42.44], [-1.03, 6.41, 42.39], [3.05, 5.72, 42.68], [-5.07, 7.1, 42.8], [-2.77, 5.44, 42.48], [0.72, 7.39, 42.48], [0.56, 2.9, 42.39], [-2.73, 9.69, 42.46], [-1.94, 3.05, 40.79], [-4.34, 3.93, 40.88], [-1.79, 7.39, 40.78], [-0.2, 5.4, 40.75], [-4.33, 6.44, 40.45], [2.2, 6.16, 40.34], [0.01, 3.42, 40.42], [-2.11, 9.37, 40.5], [1.88, 3.93, 39.99], [-4.0, 8.88, 40.13], [-6.35, 5.41, 40.05], [0.18, 1.47, 40.05], [-1.08, 6.51, 38.74], [-3.08, 3.43, 38.81], [-5.08, 9.29, 38.44], [-7.2, 6.43, 38.5], [-3.15, 5.63, 38.85], [1.17, 6.96, 38.61], [-4.75, 11.27, 38.54], [-5.43, 7.34, 38.56], [-1.57, 8.83, 38.53], [-0.86, 3.74, 38.38], [-4.01, 8.97, 36.68], [1.78, 4.02, 37.17], [0.18, 1.45, 36.9], [-6.35, 5.43, 36.92], [2.0, 6.12, 36.54], [-3.87, 6.14, 36.37], [-1.94, 9.36, 36.54], [-0.01, 3.38, 36.48], [-4.06, 3.9, 36.29], [-1.34, 3.13, 34.92], [-0.11, 5.39, 36.26], [-1.7, 7.42, 36.21], [-7.12, 6.18, 34.89], [-4.77, 9.02, 34.42], [-3.38, 3.63, 34.01], [-0.9, 6.36, 34.7], [2.82, 5.24, 34.6], [-5.12, 6.79, 34.77], [-2.7, 5.64, 34.51], [0.85, 7.3, 34.44], [1.25, 2.89, 34.78], [-2.54, 9.92, 34.64], [-1.82, 3.34, 32.27], [-0.09, 5.2, 33.27], [1.82, 6.05, 32.78], [-0.04, 3.19, 33.25], [1.76, 3.75, 32.16], [0.16, 1.29, 32.42]], "largest_force_eV_per_A": 0.018}, "notes_on_the_results": {"warnings": ["In the slab of Bi₂Sn₂O₇, the elements' potentials have shifted from the bulk's by amounts that differ by 0.31 eV, and their mean places its edges.", "Bi₂Sn₂O₇'s bare levels, and so the dipole, are those of its partly filled plane, and may be far from a real surface's. So may the line-up, where the crystals hardly bond.", "The joined cell has rearranged, moving an atom of O in Bi₂Sn₂O₇ by 1.3 Å, and another search could end elsewhere.", "In the joined cell, through much of the slab of Bi₂Sn₂O₇, some distances between neighbours have changed by about 0.4 Å beyond any strain, so it may no longer have the structure that is named.", "The film is thin, and has vacuum above it, so one under an electrode could keep more polarisation. Where the cell is wide enough, it may have lost its field by splitting into columns that are polarised in opposite directions, in a pattern that depends on the cell and can differ between the joined cell and the film alone. The comparison with measurements had nearly rigid films, and doesn't test a freed one.", "The pairs of endings were ranked with nearly rigid films, and another could come first if its film were freed too. The standard errors don't allow for that, or for a tie.", "The comparison with measurements had no search of the whole zone, and took every spin–orbit shift from r²SCAN, so it doesn't test how the edges of Bi₂Sn₂O₇ are found here."]}, "run_times": ["structure search with the learned potential PET-MAD and D3 (182 atoms): 810 s on 16 vCPUs (AMD EPYC).", "r²SCAN+rVV10 potentials and edges of a bulk crystal in our DFT code, 2 runs (4 to 22 atoms): 4 to 18 s each on 16 vCPUs (AMD EPYC).", "HSE06 band edges of a bulk crystal in our DFT code (4 atoms): 7 s on 16 vCPUs (AMD EPYC).", "HSE06 band edges of a bulk crystal in our DFT code (22 atoms): 12 s on 60 vCPUs (AMD EPYC).", "r²SCAN+rVV10 relaxation of a slab in our DFT code, 6 runs (72 to 182 atoms): 33 to 1,985 s each on 16 vCPUs (AMD EPYC, Intel Xeon).", "r²SCAN+rVV10 single point of a slab in our DFT code, 5 runs (72 to 182 atoms): 62 to 519 s each on 16 vCPUs (AMD EPYC, Intel Xeon).", "r²SCAN+rVV10 single point of a slab in our DFT code, 4 runs (110 to 182 atoms): 41 to 490 s each on 16 vCPUs (AMD EPYC, Intel Xeon).", "r²SCAN+rVV10 single point of a slab in our DFT code (72 atoms): 110 s on 8 vCPUs (Intel Xeon).", "potentials and band edges of a bulk crystal in our DFT code, in r²SCAN+rVV10, 2 runs (4 to 22 atoms): 7 s each on 16 vCPUs (AMD EPYC).", "r²SCAN+rVV10 relaxation of a slab in our DFT code, by its own optimiser, 2 runs (110 to 182 atoms): 185 to 328 s each on 32 vCPUs (AMD EPYC, Intel Xeon).", "HSE06 band edges of AlInAs₂, at listed points and over the zone, in our DFT code (4 atoms): 10 s on 16 vCPUs (AMD EPYC).", "HSE06 band edges of Bi₂Sn₂O₇, at listed points and over the zone, in our DFT code (22 atoms): 24 s on 16 vCPUs (AMD EPYC).", "HSE06 band edges of Bi₂Sn₂O₇ over the zone, without and with spin–orbit coupling, each started from r²SCAN, in our DFT code (22 atoms): 488 s on 16 vCPUs (Intel Xeon)."]}